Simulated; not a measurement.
{"material": "amorphous Ge₂₁Si₁₆Te₆₃", "family": "chalcogenide glasses", "design": {"Ge": 21, "As": 0, "Sb": 0, "Si": 16, "Ga": 0, "chalcogens": {"Te": 100}}, "nominal_atomic_percent": {"Ge": 21, "Si": 16, "Te": 63.0}, "method": "One small cell of this glass, which a learned potential quenched from the melt. r²SCAN-D3 in the DFT code relaxed the atoms without spin, in a cell whose volume the potential had set, and HSE06 was run on the result. A gap lies between a cell's highest filled and lowest empty levels at Γ. The gap without tail states leaves about four orbitals per hundred atoms out of each band. The formation energy is from the elements' crystals, with no correction. The quench is many orders of magnitude faster than any real melt's, and the glass has no hydrogen or pores, so a deposited film may be denser or lighter. This composition may crystallise or unmix when it is really melted. In tests r²SCAN-D3 lowered the potential's resting cells by 20 to 75 meV/atom, so the potential's structures are approximate.", "check_against_measurements": "None of these values has been checked against measurements.", "atoms_in_the_cell": {"Ge": 17, "Si": 13, "Te": 51}, "shows_crystalline_order": false, "formation_energy_ev_per_atom": 0.05, "r2scan_gap_ev": 0.592, "r2scan_gap_without_tail_states_ev": 0.985, "hse06_gap_ev": 0.882, "hse06_gap_without_tail_states_ev": 1.31, "relaxation": {"converged": true, "steps": 19, "energy_change_ev": -3.269, "largest_force_left_ev_per_angstrom": 0.036}, "structure_from_the_learned_potential": {"cubic_cell_side_angstrom": 14.121, "positions_angstrom": {"Ge": [[0.476, 2.836, 7.308], [4.255, 7.739, 6.768], [6.038, 9.384, 9.939], [2.314, 11.232, 14.078], [2.318, 4.584, 7.529], [4.594, 0.17, 13.282], [12.214, 13.37, 3.238], [13.51, 1.957, 10.649], [2.205, 7.856, 10.818], [8.012, 6.372, 3.914], [11.562, 0.158, 6.888], [8.031, 5.005, 10.329], [2.735, 7.187, 0.321], [13.373, 6.362, 1.748], [7.656, 11.673, 12.728], [4.871, 4.074, 3.769], [0.875, 1.254, 12.648]], "Si": [[13.546, 13.465, 1.212], [5.493, 0.815, 4.075], [12.971, 12.639, 13.195], [7.123, 0.784, 10.961], [8.045, 7.86, 7.051], [3.368, 1.936, 10.151], [11.211, 7.112, 4.798], [4.058, 10.251, 7.016], [9.133, 13.671, 4.355], [11.174, 10.55, 6.564], [9.289, 4.78, 0.048], [1.222, 9.02, 0.004], [11.584, 4.995, 11.956]], "Te": [[5.921, 5.81, 1.983], [8.055, 2.494, 9.369], [6.599, 2.769, 5.257], [4.464, 3.664, 8.741], [1.38, 0.862, 8.92], [11.176, 6.553, 13.976], [7.074, 13.305, 2.947], [1.439, 5.055, 1.072], [10.479, 11.426, 4.174], [3.047, 2.771, 12.523], [9.551, 5.88, 6.375], [10.442, 2.931, 12.875], [14.016, 1.785, 0.91], [12.232, 12.101, 8.263], [6.615, 8.534, 5.088], [9.405, 9.677, 8.163], [3.887, 11.26, 4.691], [4.0, 13.805, 5.771], [7.079, 1.216, 13.412], [12.648, 5.206, 4.007], [13.968, 13.676, 5.232], [6.276, 6.916, 8.719], [8.503, 12.863, 10.465], [4.287, 8.091, 2.199], [1.173, 12.614, 12.067], [13.964, 4.59, 11.354], [3.511, 10.182, 10.705], [10.467, 6.025, 9.967], [6.168, 11.204, 8.029], [11.516, 10.573, 13.31], [11.725, 0.025, 11.613], [9.871, 7.981, 2.86], [7.775, 9.195, 11.902], [12.792, 8.708, 5.969], [2.076, 11.001, 8.349], [3.947, 6.531, 12.23], [14.058, 8.514, 12.022], [4.956, 11.661, 14.103], [0.566, 2.182, 4.767], [3.032, 5.443, 5.102], [14.01, 8.9, 2.139], [10.589, 1.292, 3.284], [9.506, 11.913, 0.563], [1.571, 12.491, 2.119], [12.04, 2.552, 8.146], [4.789, 13.94, 10.406], [4.096, 2.009, 2.334], [8.807, 14.081, 6.783], [7.248, 5.395, 12.831], [8.64, 3.902, 2.295], [1.774, 7.067, 8.316]]}}, "structure_relaxed_by_dft": {"cubic_cell_side_angstrom": 14.121, "positions_angstrom": {"Ge": [[0.464, 2.752, 7.285], [4.461, 7.827, 6.742], [6.072, 9.68, 9.821], [2.143, 10.907, 14.057], [1.947, 4.904, 7.819], [4.776, 0.282, 13.373], [12.462, 13.422, 3.21], [13.504, 1.876, 10.449], [2.222, 8.0, 11.03], [7.669, 5.718, 4.049], [11.448, 0.069, 6.41], [8.568, 5.677, 10.404], [2.632, 7.131, 0.596], [13.324, 6.274, 2.141], [7.536, 12.391, 12.495], [4.21, 3.8, 3.434], [0.619, 2.109, 12.702]], "Si": [[13.742, 13.423, 1.125], [5.537, 0.574, 3.678], [13.104, 12.647, 13.087], [7.271, 1.305, 10.74], [8.059, 7.813, 7.102], [3.425, 1.967, 10.074], [10.953, 6.915, 4.988], [3.819, 10.173, 6.965], [9.135, 13.679, 4.23], [11.166, 10.525, 6.455], [9.353, 4.549, 0.233], [0.969, 8.828, 0.208], [11.918, 4.791, 12.426]], "Te": [[5.863, 5.571, 1.981], [8.006, 3.219, 9.285], [6.09, 2.606, 5.037], [4.191, 3.812, 8.592], [1.475, 0.769, 8.893], [11.254, 6.374, 0.283], [7.245, 13.153, 2.635], [1.53, 5.112, 1.871], [10.632, 11.512, 3.991], [3.288, 2.547, 12.571], [9.572, 5.774, 6.806], [10.576, 2.742, 13.102], [14.089, 1.792, 1.164], [12.161, 12.077, 8.102], [6.53, 8.374, 5.144], [9.378, 9.774, 8.064], [3.763, 11.027, 4.603], [4.258, 13.632, 5.563], [7.002, 1.796, 13.174], [12.51, 5.053, 4.299], [0.209, 13.611, 5.145], [6.195, 7.115, 8.828], [8.593, 13.343, 10.214], [4.337, 7.987, 2.344], [1.251, 12.366, 12.06], [0.286, 4.754, 12.376], [3.632, 10.356, 10.842], [11.241, 5.849, 10.288], [5.951, 11.282, 7.78], [11.598, 10.637, 13.176], [11.942, 14.049, 11.348], [9.427, 7.704, 3.181], [7.827, 9.746, 11.669], [12.659, 8.589, 5.851], [1.742, 10.706, 8.213], [3.735, 6.433, 12.432], [13.999, 8.446, 12.101], [4.616, 10.284, 13.517], [0.889, 2.116, 4.753], [2.978, 5.984, 5.528], [13.806, 8.863, 2.36], [10.785, 1.276, 3.248], [9.64, 12.284, 0.135], [1.644, 12.239, 2.092], [11.984, 2.389, 7.796], [5.129, 0.138, 9.95], [4.013, 1.368, 1.837], [8.55, 14.104, 6.568], [7.807, 5.936, 12.949], [8.332, 3.536, 2.283], [1.504, 7.503, 8.567]]}}, "run_times": ["a learned potential's quench at 0.5 K/ps in LAMMPS, 4 melts to a run, 4 runs (400 atoms): 4,912 to 5,155 s each on 4 vCPUs (AMD EPYC).", "a learned potential's quench of 6 small cells in LAMMPS (81 atoms): 200 s on 4 vCPUs (AMD EPYC).", "r²SCAN-D3 relaxation, 6 runs (81 atoms): 141 to 255 s each on 16 vCPUs (AMD EPYC).", "r²SCAN-D3 single point, 6 runs (81 atoms): 9 to 23 s each on 16 vCPUs (AMD EPYC, Intel Xeon).", "HSE06 single point, 6 runs (81 atoms): 27 to 50 s each on 16 vCPUs (AMD EPYC, Intel Xeon)."]}